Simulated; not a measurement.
{"material": "amorphous Si₈₈La₆Ta₆ oxynitride with 22% N", "family": "silicate, aluminate and oxynitride glasses", "design": {"Al": 0, "Mg": 0, "Sr": 0, "La": 6, "Y": 0, "Sc": 0, "Ta": 6, "Ti": 0, "nitrogen": 22}, "nominal_atomic_percent": {"Si": 31.41, "La": 2.14, "Ta": 2.14, "O": 50.16, "N": 14.15}, "method": "One small cell of this glass, which a learned potential quenched from the melt. r²SCAN in the DFT code relaxed the atoms without spin, in a cell whose volume the potential had set, and HSE06 was run on the result. A gap lies between a cell's highest filled and lowest empty levels at Γ, so tail and defect states count. The formation energy is from the elements' crystals and O₂ and N₂ molecules, with no correction. The quench is many orders of magnitude faster than any real melt's, and the glass has no hydrogen or pores, so a deposited film may be denser or lighter. This composition may crystallise, unmix or lose nitrogen when it is really melted.", "check_against_measurements": "None of these values has been checked against measurements.", "atoms_in_the_cell": {"La": 1, "N": 11, "O": 40, "Si": 25, "Ta": 2}, "shows_crystalline_order": false, "formation_energy_ev_per_atom": -2.42, "r2scan_gap_ev": 2.5, "hse06_gap_ev": 3.419, "relaxation": {"converged": true, "steps": 7, "energy_change_ev": -0.23, "largest_force_left_ev_per_angstrom": 0.035}, "structure_from_the_learned_potential": {"cubic_cell_side_angstrom": 10.305, "positions_angstrom": {"La": [[7.479, 4.597, 8.392]], "N": [[5.745, 0.784, 8.944], [1.82, 1.889, 7.485], [0.974, 7.958, 10.287], [8.872, 2.66, 4.87], [9.82, 0.596, 6.819], [1.648, 5.768, 1.261], [2.871, 1.775, 4.88], [7.354, 2.133, 7.44], [2.389, 4.246, 6.192], [4.286, 6.288, 5.532], [7.973, 2.598, 10.117]], "O": [[5.251, 3.813, 4.522], [2.108, 9.854, 6.051], [3.474, 9.705, 3.651], [0.215, 1.864, 9.82], [4.384, 2.311, 6.862], [7.501, 9.788, 6.612], [9.23, 5.555, 5.074], [3.731, 8.961, 9.16], [10.059, 6.826, 2.746], [1.576, 8.465, 2.565], [6.784, 2.018, 3.224], [9.911, 6.08, 9.126], [5.713, 8.523, 7.715], [8.349, 0.03, 9.051], [8.19, 4.515, 2.88], [5.58, 3.556, 8.778], [9.05, 8.131, 4.675], [6.075, 8.697, 0.068], [1.548, 3.985, 9.102], [9.205, 1.735, 2.141], [8.264, 0.109, 4.022], [2.36, 3.449, 2.369], [4.762, 10.139, 5.883], [10.221, 3.83, 1.019], [2.383, 6.529, 8.106], [2.708, 9.898, 0.839], [5.766, 4.135, 1.999], [4.319, 1.994, 2.705], [0.376, 4.269, 3.512], [1.725, 0.973, 2.669], [6.896, 6.324, 1.171], [9.749, 3.211, 7.549], [6.442, 8.498, 4.836], [1.355, 9.831, 8.577], [1.164, 6.891, 5.111], [7.419, 8.56, 2.423], [6.662, 5.133, 6.371], [8.606, 7.967, 0.177], [6.324, 6.051, 3.785], [9.449, 8.344, 7.96]], "Si": [[2.397, 9.832, 2.425], [1.213, 0.345, 7.161], [0.738, 2.703, 8.505], [9.75, 7.717, 9.414], [7.191, 7.929, 0.97], [1.059, 4.327, 2.055], [8.894, 2.117, 6.559], [6.815, 5.296, 2.451], [5.63, 5.346, 5.135], [9.193, 4.217, 4.151], [2.87, 2.679, 6.346], [8.308, 1.62, 3.515], [3.347, 0.112, 5.124], [5.315, 9.385, 9.073], [6.032, 9.186, 6.249], [9.406, 2.442, 0.656], [0.945, 7.271, 1.715], [10.0, 6.861, 4.419], [5.514, 2.986, 3.138], [2.237, 9.2, 9.758], [8.778, 9.783, 7.571], [7.776, 8.877, 3.978], [2.77, 2.125, 3.209], [7.429, 1.375, 9.119], [5.573, 2.218, 7.903]], "Ta": [[1.458, 5.771, 9.543], [2.582, 6.053, 6.169]]}}, "structure_relaxed_by_dft": {"cubic_cell_side_angstrom": 10.305, "positions_angstrom": {"La": [[7.437, 4.587, 8.393]], "N": [[5.758, 0.753, 8.936], [1.821, 1.876, 7.475], [0.996, 7.95, 10.283], [8.863, 2.68, 4.876], [9.824, 0.599, 6.841], [1.649, 5.791, 1.282], [2.875, 1.772, 4.87], [7.362, 2.128, 7.459], [2.339, 4.262, 6.204], [4.26, 6.275, 5.56], [7.98, 2.572, 10.163]], "O": [[5.215, 3.802, 4.491], [2.132, 9.835, 6.055], [3.471, 9.709, 3.643], [0.233, 1.856, 9.839], [4.37, 2.305, 6.867], [7.493, 9.801, 6.614], [9.197, 5.599, 5.047], [3.731, 8.958, 9.129], [10.041, 6.829, 2.711], [1.537, 8.498, 2.587], [6.789, 2.016, 3.204], [9.918, 6.102, 9.105], [5.713, 8.493, 7.694], [8.354, 0.02, 9.069], [8.174, 4.49, 2.891], [5.57, 3.529, 8.781], [9.042, 8.141, 4.645], [6.084, 8.648, 0.044], [1.515, 3.972, 9.071], [9.253, 1.757, 2.17], [8.281, 0.132, 4.03], [2.372, 3.489, 2.412], [4.765, 10.141, 5.891], [10.244, 3.854, 1.008], [2.448, 6.482, 8.215], [2.729, 9.874, 0.836], [5.776, 4.135, 1.98], [4.317, 1.994, 2.668], [0.365, 4.286, 3.537], [1.754, 1.0, 2.63], [6.923, 6.327, 1.206], [9.746, 3.2, 7.56], [6.437, 8.537, 4.815], [1.36, 9.82, 8.575], [1.162, 6.917, 5.07], [7.445, 8.605, 2.405], [6.626, 5.103, 6.361], [8.603, 7.941, 0.156], [6.31, 6.029, 3.801], [9.456, 8.352, 7.948]], "Si": [[2.398, 9.843, 2.419], [1.223, 0.331, 7.152], [0.723, 2.66, 8.501], [9.773, 7.736, 9.41], [7.201, 7.922, 0.975], [1.056, 4.347, 2.086], [8.891, 2.131, 6.563], [6.804, 5.286, 2.467], [5.594, 5.317, 5.134], [9.174, 4.246, 4.164], [2.871, 2.694, 6.331], [8.315, 1.644, 3.516], [3.359, 0.115, 5.114], [5.321, 9.361, 9.057], [6.031, 9.18, 6.244], [9.422, 2.452, 0.67], [0.951, 7.29, 1.714], [10.006, 6.877, 4.395], [5.511, 2.986, 3.108], [2.254, 9.183, 9.755], [8.764, 9.794, 7.583], [7.781, 8.904, 3.97], [2.787, 2.143, 3.196], [7.44, 1.372, 9.15], [5.559, 2.188, 7.902]], "Ta": [[1.439, 5.725, 9.56], [2.567, 6.066, 6.198]]}}, "run_times": ["a learned potential's quench at 7 K/ps in LAMMPS, 4 melts to a run, 4 runs (398 to 403 atoms): 4,111 to 5,719 s each on 4 vCPUs (AMD EPYC).", "a learned potential's quench of 6 small cells in LAMMPS (79 atoms): 276 s on 4 vCPUs (AMD EPYC).", "r²SCAN relaxation, 6 runs (78 to 81 atoms): 21 to 45 s each on 16 vCPUs (AMD EPYC).", "r²SCAN single point, 6 runs (78 to 81 atoms): 6 to 11 s each on 16 vCPUs (AMD EPYC, Intel Xeon).", "HSE06 single point, 6 runs (78 to 81 atoms): 13 to 24 s each on 16 vCPUs (AMD EPYC)."]}